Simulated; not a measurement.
{"property": "how strain changes a point defect's energies", "host": "3C-SiC", "formula": "SiC", "defect": "Si on a site of C", "symbol": "Si_C", "method": "Plane-wave PAW DFT, in a supercell of 256 sites with one k-point away from Γ, Gaussian smearing of 0.01 eV and no symmetry, at 0 K and without vibrations, dispersion or spin–orbit coupling. Each charge starts from its own lowest site, structure and spin, which a search of many sites, rebonded shapes and random moves had found in r²SCAN and HSE06, without strain. HSE06 relaxed the atoms to 0.005 eV/Å without strain, and to 0.01 at each strain of the series. DD-r²SCAN and r²SCAN each moved the atoms again, without strain. Each method has its own lattice and elastic constants, and its cutoff's middle is 390 eV in HSE06, 450 eV in DD-r²SCAN and 450 eV in r²SCAN. DD-r²SCAN is a dielectric-dependent global hybrid on r²SCAN, whose 15.3% of exact exchange is the inverse of r²SCAN's optical permittivity. G₀W₀ gives only the slope of the host's gap, on r²SCAN's orbitals and lattice and among 6×6×6 k-points. Each relaxed cell was searched for lower electronic states, with an open shell's net spin held. A strained one starts from the unstrained structure and magnetic order, so another form may come lower under strain. Dipoles come from the stress less the perfect supercell's, averaged over the defect's own symmetry. Charged formation energies have Kumagai and Oba's correction, with r²SCAN's static permittivity and its slope in the strain. Their dipoles take the band edge's own slope, in place of the program's estimated offset.", "known_error": "Against measurements, and as a share of their mean size, HSE06 missed the volumes of 12 dopants in Si, Ge, GaAs and diamond by 20% on average, the pressure shifts of 16 levels in Si, Ge, GaAs and InP by 19%, and the traceless dipoles of 6 defects in Si and diamond by 26%, with every clear sign right. Most of those levels' shifts are largely the band's own. No other host was checked, and so no oxide or nitride.", "definitions": "Strain and stress are positive in tension. The conventional cell's a lies along x and its b in the plane of x and y, and tensors are listed as xx, yy, zz, yz, xz and xy. The elastic dipole is minus the formation energy's slope in the strain, with the atoms' chemical potentials fixed. The relaxation volume is that energy's slope in the pressure, where 1 Å³ is 6.24 meV/GPa. It's the crystal's change of volume at a fixed number of sites. An atom's listed neighbours are only its nearest, and may leave out bonds that are over about a tenth longer. A charged defect's values depend on where its electrons go, and have the Fermi level tied to the valence band's top unless they name the conduction band. Where a strain splits either edge, dipoles and slopes take its mean, while the series takes the highest valence state and the lowest conduction one. Under biaxial strain the crystal is a film on the named plane with a free face, and under uniaxial stress a bar along the named direction with free sides, both by linear elasticity. Slopes are for the printed orientation under each equivalent plane or direction. The series takes at each sign the one that lowers the energy most, as if the defect could turn. Each charge is oriented and turned by itself, so the difference of two charges' printed slopes needn't be a level's.", "notes": [], "host_crystal": {"space_group": "F-43m", "a_b_c_Å": {"HSE06": [4.349, 4.349, 4.349], "DD-r²SCAN": [4.344, 4.344, 4.344], "r²SCAN": [4.357, 4.357, 4.357]}, "volume_per_atom_Å3": {"HSE06": 10.28, "DD-r²SCAN": 10.25, "r²SCAN": 10.34}, "bulk_modulus_GPa": {"HSE06": 232, "DD-r²SCAN": 235, "r²SCAN": 226}, "elastic_constants_in_HSE06_GPa": {"C11": 416, "C12": 140, "C44": 259}, "band_gap_eV": {"HSE06": 2.22, "DD-r²SCAN": 2.6, "r²SCAN": 1.72}, "gap_under_pressure_meV_per_GPa": {"HSE06": -2.6, "DD-r²SCAN": -1.9, "r²SCAN": -2.8, "G₀W₀": -0.7}, "dipole_to_add_per_unit_charge_for_the_conduction_band_in_HSE06_eV": [-0.6, -0.6, -0.6, 0.0, 0.0, 0.0]}, "states": [{"charge": 1, "net_spin_μB": 1, "structure_in_HSE06": {"point_group_within_0.04_Å": "3m", "in_words": "One Si has 4 Si at 2.16 to 2.25 Å, and lies on a site of C, which in the perfect crystal has 4 neighbours at a mean 1.88 Å. The host's other largest moves are Si by 0.32 Å. The largest moments, in μB, are 0.23 on Si and 0.15 on Si.", "nearest_atoms_Å": ["Si 0.00 0.00 0.00", "Si 1.22 -1.22 1.31", "Si 1.22 1.31 -1.22", "Si -1.31 -1.22 -1.22", "Si -1.30 1.30 1.30"]}, "elastic_dipole_eV": {"HSE06": [21.0, 21.0, 21.0, -2.9, 2.9, 2.9], "DD-r²SCAN": [21.5, 21.5, 21.5, -3.0, 3.0, 3.0], "r²SCAN": [21.2, 21.2, 21.2, -2.9, 2.9, 2.9]}, "relaxation_volume_Å3": {"HSE06": 14.5, "DD-r²SCAN": 14.7, "r²SCAN": 15.0}, "relaxation_volume_with_the_Fermi_level_at_the_conduction_band_Å3": {"HSE06": 14.1, "DD-r²SCAN": 14.4, "r²SCAN": 14.5}, "slopes_of_the_formation_energy": {"meV_per_%_of_biaxial_strain": {"(0 0 1), (0 1 0), (1 0 0)": {"HSE06": -279, "DD-r²SCAN": -289, "r²SCAN": -287}}, "meV_per_%_of_strain_under_uniaxial_stress": {"[1 1 0], [0 1 -1], [1 0 1]": {"HSE06": -175, "DD-r²SCAN": -181, "r²SCAN": -179}, "[1 -1 0], [1 0 -1], [0 1 1]": {"HSE06": -120, "DD-r²SCAN": -125, "r²SCAN": -125}}}}, {"charge": 0, "net_spin_μB": 0, "structure_in_HSE06": {"point_group_within_0.04_Å": "-43m", "in_words": "One Si has 4 Si at 2.15 Å, and lies on a site of C, which in the perfect crystal has 4 neighbours at a mean 1.88 Å.", "nearest_atoms_Å": ["Si 0.00 0.00 0.00", "Si 1.24 1.24 -1.24", "Si 1.24 -1.24 1.24", "Si -1.24 -1.24 -1.24", "Si -1.24 1.24 1.24"]}, "Bader_charges_and_volumes_in_HSE06": "Si +1.79 e and 8.0 Å³", "elastic_dipole_eV": {"HSE06": [22.4, 22.4, 22.4, 0.0, 0.0, 0.0], "DD-r²SCAN": [22.9, 22.9, 22.9, 0.0, 0.0, 0.0], "r²SCAN": [22.3, 22.3, 22.3, 0.0, 0.0, 0.0]}, "relaxation_volume_Å3": {"HSE06": 15.5, "DD-r²SCAN": 15.6, "r²SCAN": 15.8}, "slopes_of_the_formation_energy": {"meV_per_%_of_biaxial_strain": {"(0 0 1), (0 1 0), (1 0 0)": {"HSE06": -297, "DD-r²SCAN": -308, "r²SCAN": -302}}, "meV_per_%_of_strain_under_uniaxial_stress": {"[1 1 0], [1 -1 0], [1 0 -1], [0 1 1], [0 1 -1], [1 0 1]": {"HSE06": -157, "DD-r²SCAN": -164, "r²SCAN": -160}}}}], "levels": [{"transition": "(+1/0)", "above_the_valence_band_eV": {"HSE06": 0.36, "DD-r²SCAN": 0.49, "r²SCAN": 0.1}, "growth_of_its_distance_from_the_valence_band_meV_per_GPa": {"HSE06": 6, "DD-r²SCAN": 6, "r²SCAN": 5}, "growth_of_its_distance_from_the_conduction_band_meV_per_GPa": {"HSE06": -9, "DD-r²SCAN": -8, "r²SCAN": -8}}], "agreement_of_the_methods": "Each of the defect's volumes and slopes has 3 methods. Of the 10 that aren't close to zero, they agree on every sign, and their range is a median 4% of the largest size. They agree on the order of the charges' volumes.", "series_in_HSE06": {"hydrostatic_pressure": {"volume_change_%": [-1.5, 0.0, 1.5], "pressure_GPa": [3.59, 0.0, -3.38], "band_gap_eV": [2.214, 2.224, 2.232], "charge_+1": {"change_in_formation_energy_meV": [319, 0, -311], "the_same_at_the_conduction_band_meV": [309, 0, -303], "mean_distance_from_Si_to_its_4_nearest_Si_Å": [2.174, 2.184, 2.193]}, "charge_0": {"change_in_formation_energy_meV": [340, 0, -332], "mean_distance_from_Si_to_its_4_nearest_Si_Å": [2.141, 2.15, 2.159]}, "(+1/0)_above_the_valence_band_eV": [0.377, 0.355, 0.335]}, "biaxial_strain_on_(0 0 1)_unless_another_is_named": {"strain_%": [-2.0, -1.0, 0.0, 1.0, 2.0], "stress_GPa": [-9.89, -4.78, 0.0, 4.47, 8.65], "volume_change_per_unit_strain": 1.33, "band_gap_eV": [2.02, 2.123, 2.224, 2.052, 1.89], "rise_of_the_valence_top_beyond_its_mean_slope_meV": [89, 42, 0, 77, 153], "what_spin–orbit_coupling_would_add_to_that_rise_meV": [-1, -1, 0, -5, -6], "charge_+1": {"change_in_formation_energy_meV": [559, 288, 0, -220, -461], "the_same_at_the_conduction_band_meV": [355, 188, 0, -391, -795], "mean_distance_from_Si_to_its_4_nearest_Si_Å": [2.166, 2.174, 2.184, 2.19, 2.197]}, "charge_0": {"change_in_formation_energy_meV": [599, 298, 0, -296, -589], "mean_distance_from_Si_to_its_4_nearest_Si_Å": [2.135, 2.142, 2.15, 2.158, 2.166]}, "(+1/0)_above_the_valence_band_eV": [0.396, 0.366, 0.355, 0.279, 0.228]}, "uniaxial_stress_along_[1 1 0]_unless_another_is_named": {"strain_%": [-1.0, 0.0, 1.0], "stress_GPa": [-5.02, 0.0, 4.76], "volume_change_per_unit_strain": 0.7, "band_gap_eV": [2.122, 2.224, 2.128], "rise_of_the_valence_top_beyond_its_mean_slope_meV": [70, 0, 40], "what_spin–orbit_coupling_would_add_to_that_rise_meV": [-6, 0, -4], "charge_+1": {"direction": ["[1 -1 0]", null, "[1 1 0]"], "change_in_formation_energy_meV": [154, 0, -134], "the_same_at_the_conduction_band_meV": [53, 0, -229], "mean_distance_from_Si_to_its_4_nearest_Si_Å": [2.178, 2.184, 2.188]}, "charge_0": {"change_in_formation_energy_meV": [157, 0, -157], "mean_distance_from_Si_to_its_4_nearest_Si_Å": [2.146, 2.15, 2.154]}, "(+1/0)_above_the_valence_band_eV": [0.358, 0.355, 0.332]}}, "run_times": ["HSE06 relaxation and search for lower states of the perfect supercell, in the DFT code (256 atoms): 32 s on one H200.", "HSE06 relaxation and search for lower states, in the DFT code, 2 runs (256 atoms): 23 to 35 s each on one H200.", "HSE06 relaxations and searches for lower states under strain of the perfect supercell, in the DFT code, 3 runs (256 atoms): 43 to 71 s each on one H200.", "HSE06 relaxations and searches for lower states under strain of the perfect supercell, in the DFT code (256 atoms): 48 s on one H100.", "HSE06 relaxations and searches for lower states under strain, in the DFT code, 2 runs (256 atoms): 147 to 170 s each on one H200.", "DD-r²SCAN relaxation and search for lower states of the perfect supercell, in the DFT code (256 atoms): 35 s on one H200.", "DD-r²SCAN relaxation and search for lower states, in the DFT code, 2 runs (256 atoms): 33 to 46 s each on one H200.", "r²SCAN relaxation and search for lower states of the perfect supercell, in the DFT code (256 atoms): 128 s on 8 vCPUs (AMD EPYC).", "r²SCAN relaxation and search for lower states, in the DFT code, 2 runs (256 atoms): 206 to 427 s each on 8 vCPUs (AMD EPYC)."]}